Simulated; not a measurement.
{"series": "Core-level shifts of the host's atoms around a guest on a site of B next to a vacancy of N in cubic BN", "what_changes": "the guest and the charge, and with them at times the shape or the kind of site", "about": "These values are gathered from the members' own records, and the series may have further members that aren't given here. A pair of members is compared in the methods that have both. The methods disagree on it if two put it in opposite orders, each by more than any stated margin, and it's otherwise too close to tell if one is within that margin. Signs are counted likewise. A percentage is null where the mean size is within the margin. Agreement between methods doesn't show that they're right.", "quantities": [{"quantity": "the N 1s shift of any N that is bonded to H, or else of the defect's own N, or else of the one whose bonds it changes most, or if our count of bonds finds none, of the one within 5.5 Å that has the largest initial-state shift, against its own site in the perfect crystal (or, if it's on none, the mean of the sites), in eV", "methods_and_checks": ["Each is a ΔSCF shift in VASP, with a whole core hole, on r²SCAN's structure in a cell of 216 sites, and is positive for a higher binding energy. A small v is a vacancy. This method missed its lab check: r²SCAN's shifts of hosts' atoms were a mean 56% off those measured for the same bonds at surfaces, at interfaces and in films, mostly too large at charged defects and too small at neutral ones, and its shifts of guests were 89% off. That of Si–H in silicon had the wrong sign, and no metal's line was checked."], "members": [{"member": "Be_B–v_N(+2)", "note": "The N is on or near a site of its own, 1.6 Å from the nearest part of the defect, and has 3 B at 1.52 to 1.57 Å and 1 Be at 1.58 Å.", "r²SCAN": 0.33, "HSE06": 0.33, "PBEsol": 0.33}, {"member": "Be_B–v_N(0)", "note": "The N is on or near a site of its own, 1.6 Å from the nearest part of the defect, and has 3 B at 1.52 to 1.54 Å and 1 Be at 1.63 Å.", "r²SCAN": -0.95, "HSE06": -0.98, "PBEsol": -0.94}, {"member": "Mg_B–v_N(+2)", "note": "The N is on or near a site of its own, 1.9 Å from the nearest part of the defect, and has 3 B at 1.50 to 1.52 Å and 1 Mg at 1.90 Å. Another N's initial-state shift in r²SCAN is the other way, +1.91 eV against this one's -0.57.", "r²SCAN": -0.47, "HSE06": -0.49, "PBEsol": -0.48}, {"member": "Mg_B–v_N(-2)", "note": "The N is on or near a site of its own, 1.9 Å from the nearest part of the defect, and has 3 B at 1.49 to 1.51 Å and 1 Mg at 1.90 Å. In the search for starts, another spin was too close to this closed shell to tell which is lower.", "r²SCAN": -2.69, "HSE06": -2.75, "PBEsol": -2.69}, {"member": "Mg_B–v_N(0)", "note": "The N is on or near a site of its own, 1.9 Å from the nearest part of the defect, and has 3 B at 1.50 Å and 1 Mg at 1.91 Å.", "r²SCAN": -1.54, "HSE06": -1.59, "PBEsol": -1.53}, {"member": "Si_B–v_N(+2)", "note": "The N is on or near a site of its own, 1.7 Å from the nearest part of the defect, and has 3 B at 1.56 to 1.59 Å and 1 Si at 1.74 Å.", "r²SCAN": 1.25, "HSE06": 1.26, "PBEsol": 1.25}, {"member": "Si_B–v_N(-2)", "note": "The N is on or near a site of its own, 2.0 Å from the nearest part of the defect, and has 3 B at 1.52 to 1.53 Å and 1 Si at 2.04 Å.", "r²SCAN": -2.36, "HSE06": -2.42, "PBEsol": -2.36}], "agreement": {"margin": 0.1, "all methods": {"on_each_member's_sign": {"agree": 7, "disagree": 0}, "on_each_pair's_order": {"agree": 21, "disagree": 0}}, "HSE06 against r²SCAN": {"on_each_member's_sign": {"agree": 7, "disagree": 0}, "on_each_pair's_order": {"agree": 21, "disagree": 0}, "mean_difference": -0.03, "mean_absolute_difference_as_percent_of_the_mean_size": 2.4, "mean_absolute_difference_in_changes_between_members_as_percent_of_their_mean_size": 2.0}, "PBEsol against r²SCAN": {"on_each_member's_sign": {"agree": 7, "disagree": 0}, "on_each_pair's_order": {"agree": 21, "disagree": 0}, "mean_difference": 0.00143, "mean_absolute_difference_as_percent_of_the_mean_size": 0.3, "mean_absolute_difference_in_changes_between_members_as_percent_of_their_mean_size": 0.4}}}, {"quantity": "the B 1s shift of the defect's own B, or else of the one whose bonds it changes most, or if our count of bonds finds none, of the one within 5.5 Å that has the largest initial-state shift, against its own site in the perfect crystal (or, if it's on none, the mean of the sites), in eV", "methods_and_checks": ["Each is a ΔSCF shift in VASP, with a whole core hole, on r²SCAN's structure in a cell of 216 sites, and is positive for a higher binding energy. A small v is a vacancy. This method missed its lab check: r²SCAN's shifts of hosts' atoms were a mean 56% off those measured for the same bonds at surfaces, at interfaces and in films, mostly too large at charged defects and too small at neutral ones, and its shifts of guests were 89% off. That of Si–H in silicon had the wrong sign, and no metal's line was checked. In our test on one pair of gas molecules, the frozen core of this PAW file for B made the B 1s shift 7% larger than all-electron ΔSCF's in PySCF."], "members": [{"member": "Be_B–v_N(+2)", "note": "The B is on or near a site of its own, 1.9 Å from the nearest part of the defect, and has 3 N at 1.46 to 1.47 Å. With the hole the far atoms feel only part of the charge that they do of a hole in the perfect crystal (64% in PBEsol). So some charge may have fallen towards that hole, or another final state may lie close by, and this shift is less sure.", "r²SCAN": 1.81, "HSE06": 2.05, "PBEsol": 1.64}, {"member": "Be_B–v_N(0)", "note": "The B is on or near a site of its own, 1.6 Å from the nearest part of the defect, and has 3 N at 1.53 Å.", "r²SCAN": -0.37, "HSE06": -0.26, "PBEsol": -0.28}, {"member": "Mg_B–v_N(+2)", "note": "The B is on or near a site of its own, 1.9 Å from the nearest part of the defect, and has 3 N at 1.46 Å. With the hole the lowest empty level lies only 0.08 eV in r²SCAN and 0.03 eV in PBEsol above the highest filled one, at this k-point, and the far atoms feel only part of the charge that they do of a hole in the perfect crystal (65% in r²SCAN and 51% in PBEsol). So some charge may have fallen towards that hole, or another final state may lie close by, and this shift is less sure.", "r²SCAN": 1.77, "HSE06": 2.04, "PBEsol": 1.61}, {"member": "Mg_B–v_N(-2)", "note": "The B is on or near a site of its own, 1.0 Å from the nearest part of the defect, and has 1 N at 1.55 Å, 2 B at 1.86 to 1.87 Å and 1 Mg at 2.03 Å. In the search for starts, another spin was too close to this closed shell to tell which is lower.", "r²SCAN": -2.98, "HSE06": -2.75, "PBEsol": -2.84}, {"member": "Mg_B–v_N(0)", "note": "The B is on or near a site of its own, 1.7 Å from the nearest part of the defect, and has 3 N at 1.50 to 1.53 Å.", "r²SCAN": -0.46, "HSE06": -0.35, "PBEsol": -0.39}, {"member": "Si_B–v_N(+2)", "note": "The B is on or near a site of its own, 1.8 Å from the nearest part of the defect, and has 3 N at 1.49 to 1.50 Å.", "r²SCAN": 1.38, "HSE06": 1.56, "PBEsol": 1.34}, {"member": "Si_B–v_N(-2)", "note": "The B is on or near a site of its own, 1.9 Å from the nearest part of the defect, and has 3 N at 1.57 to 1.62 Å and 1 Si at 1.94 Å.", "r²SCAN": -3.76, "HSE06": -3.76, "PBEsol": -3.57}], "agreement": {"margin": 0.1, "all methods": {"on_each_member's_sign": {"agree": 7, "disagree": 0}, "on_each_pair's_order": {"agree": 19, "disagree": 0, "too_close_to_tell": 2}}, "HSE06 against r²SCAN": {"on_each_member's_sign": {"agree": 7, "disagree": 0}, "on_each_pair's_order": {"agree": 19, "disagree": 0, "too_close_to_tell": 2}, "mean_difference": 0.163, "mean_absolute_difference_as_percent_of_the_mean_size": 9.1, "mean_absolute_difference_in_changes_between_members_as_percent_of_their_mean_size": 4.2}, "PBEsol against r²SCAN": {"on_each_member's_sign": {"agree": 7, "disagree": 0}, "on_each_pair's_order": {"agree": 19, "disagree": 0, "too_close_to_tell": 2}, "mean_difference": 0.0171, "mean_absolute_difference_as_percent_of_the_mean_size": 6.9, "mean_absolute_difference_in_changes_between_members_as_percent_of_their_mean_size": 6.5}}}]}